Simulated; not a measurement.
{"series": "Adsorption of Hacac on AlN(10-10)", "what_changes": "how the surface is ended", "about": "These values are gathered from the members' own records, and the series may have further members that aren't given here. A pair of members is compared in the methods that have both. The methods disagree on it if two put it in opposite orders, each by more than any stated margin, and it's otherwise too close to tell if one is within that margin. Signs are counted likewise. A percentage is null where the mean size is within the margin. Agreement between methods doesn't show that they're right.", "quantities": [{"quantity": "adsorption energy, in eV", "methods_and_checks": ["Plane-wave PAW DFT, with one adsorbate in a periodic slab's cell. A learned potential proposed the poses, r²SCAN+rVV10 relaxed the best, and the other functionals took its lowest structure, which they relaxed again on metals and left as it was elsewhere, so another form may be lower in them. Each value is for the lowest structure found in which the adsorbate stays whole, counted from the clean slab and the free adsorbate, and is negative for binding. A member that reacted in every start, or in effect in its lowest structure, is missing. Reactions weren't searched for and no barrier was calculated, so a member with no remark on a lower product may be only metastable too. Members can also differ in their cell, as each one's coverage shows, and unlike surfaces in their slab's thickness and in how fully they're ended."], "members": [{"member": "bare AlN(10-10)", "note": "1.1 per nm²; O bonded to the surface's Al at 1.76 Å; the search also met a lower product of a reaction, at -5.01 eV in r²SCAN+rVV10; its class is unchecked against measurements", "r²SCAN+rVV10": -3.3, "rev-vdW-DF2": -2.97, "RPBE-D3": -2.77, "HSE06-D3": -3.45, "ωB97M-V": -3.58}, {"member": "AlN(10-10), with one F on each top Al and one H on each top N", "note": "1.1 per nm²; hydrogen-bonded; its class is unchecked against measurements", "r²SCAN+rVV10": -0.81, "rev-vdW-DF2": -0.69, "RPBE-D3": -0.65, "HSE06-D3": -0.8, "ωB97M-V": -0.82}, {"member": "AlN(10-10), with one NH₂ on each top Al and one H on each top N", "note": "1.1 per nm²; no bond to the surface; the search also met a lower product of a reaction, at -1.22 eV in r²SCAN+rVV10; its class is unchecked against measurements", "r²SCAN+rVV10": -0.55, "rev-vdW-DF2": -0.45, "RPBE-D3": -0.52, "HSE06-D3": -0.56, "ωB97M-V": -0.58}, {"member": "AlN(10-10), with one OH on each top Al and one H on each top N", "note": "1.1 per nm²; hydrogen-bonded; counted from a metastable form of the clean slab; its class is unchecked against measurements", "r²SCAN+rVV10": -0.69, "rev-vdW-DF2": -0.56, "RPBE-D3": -0.56, "HSE06-D3": -0.66, "ωB97M-V": -0.7}], "agreement": {"margin": 0.05, "all methods": {"on_each_member's_sign": {"agree": 4, "disagree": 0}, "on_each_pair's_order": {"agree": 5, "disagree": 0, "too_close_to_tell": 1}}, "rev-vdW-DF2 against r²SCAN+rVV10": {"on_each_member's_sign": {"agree": 4, "disagree": 0}, "on_each_pair's_order": {"agree": 6, "disagree": 0}, "mean_difference": 0.17, "mean_absolute_difference_as_percent_of_the_mean_size": 12.7, "mean_absolute_difference_in_changes_between_members_as_percent_of_their_mean_size": 8.4}, "RPBE-D3 against r²SCAN+rVV10": {"on_each_member's_sign": {"agree": 4, "disagree": 0}, "on_each_pair's_order": {"agree": 5, "disagree": 0, "too_close_to_tell": 1}, "mean_difference": 0.212, "mean_absolute_difference_as_percent_of_the_mean_size": 15.9, "mean_absolute_difference_in_changes_between_members_as_percent_of_their_mean_size": 18.3}, "HSE06-D3 against r²SCAN+rVV10": {"on_each_member's_sign": {"agree": 4, "disagree": 0}, "on_each_pair's_order": {"agree": 6, "disagree": 0}, "mean_difference": -0.03, "mean_absolute_difference_as_percent_of_the_mean_size": 3.7, "mean_absolute_difference_in_changes_between_members_as_percent_of_their_mean_size": 6.7}, "ωB97M-V against r²SCAN+rVV10": {"on_each_member's_sign": {"agree": 4, "disagree": 0}, "on_each_pair's_order": {"agree": 6, "disagree": 0}, "mean_difference": -0.0825, "mean_absolute_difference_as_percent_of_the_mean_size": 6.2, "mean_absolute_difference_in_changes_between_members_as_percent_of_their_mean_size": 9.9}}}]}